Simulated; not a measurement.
{"material": "Fm-3m Co(111) on P6₃/m Si₃N₄(0001)", "family": "metals on semiconductors and insulators", "design": {"substrate": "Si3N4", "film": "Co Fm-3m", "fit": 1}, "method": "One abrupt interface between two stoichiometric slabs in vacuum, at 0 K, with the film strained to the substrate. Indices are on the axes of each space group's standard setting. Each crystal was relaxed beforehand in r²SCAN+rVV10 in VASP. The learned potential PET-MAD ranked its faces and endings, and with D3 chose the arrangement, and but for magnetic metals and some other magnets set the film's thinning and inner displacements and each slab's far face, which DFT holds as they are. r²SCAN+rVV10 in our DFT code (PAW, 480 eV, dipole correction) relaxed up to 6 Å on each side of the interface, and the same atoms of each slab alone, for up to three pairs of endings. The values are those of the pair with the highest work of separation less the cost of its two cuts, which is the potential's less what the bare slabs gain in DFT. Band edges are those of the unstrained bulk crystals in HSE06, plus any spin–orbit shift from r²SCAN in VASP, lined up by the atoms' potentials in each slab's middle, and followed to the interface along any field there.", "check_against_measurements": {"summary": "The barriers were compared with published measurements on 249 pairs, whatever face was measured and with a pair's two barriers related by its measured gap, and were 0.45 eV off for electrons and 0.53 for holes (root mean square), with the largest misses on wide gaps. Their differences between two substrates under one metal beat predicting none, though for electrons only narrowly without the gaps of over 5 eV, but those between two metals on one substrate didn't: they were 0.44 eV off against 0.38, though 70% of those measured at 0.2 eV or more had the right sign. The works were compared with those of 62 pairs, mostly from liquid drops on ceramics or glass and then raised by 28% (the median by which the solid metals' calculated surface energies exceed their liquids' measured surface tensions), and were 0.76 J/m² too high on average, most of all on nitrides, SiC and diamond, and their differences were worse than predicting none (1.04 against 0.54 J/m²). The dipole is unchecked. Where two metals' barriers were calculated to differ by 0.65 eV or more, the measured difference was typically a third of that, so a ranking of metals is the calculation's, and may not hold in real contacts. The 25 electron barriers that were calculated at 0.6 eV or less, with 1.5 eV or more for holes, were 0.5 eV too low on average. About a fifth of the library was added after this comparison: most of its magnets, ordered alloys and semimetals, every crystal of over 24 atoms, and those with Pr, Nd or a noble gas. Eleven electron barriers with those metals, seven of them Cr's, were then 0.77 eV off, or 0.43 without Cr on BN, which was 2.2 eV too low. Three more were stopped unfinished.", "properties": {"electron barrier": {"bar": "missed, with an error in a change of substrate of 0.63 eV, against a bar of 0.40 and 1.31 for predicting no change", "least_change_taken_as_resolved": "0.65 eV"}, "hole barrier": {"bar": "missed, with an error in a change of substrate of 0.80 eV, against a bar of 0.40 and 1.71 for predicting no change", "least_change_taken_as_resolved": "0.8 eV"}}, "failed": {"a barrier's change between two metals on one substrate": "an error of 0.44 eV, against a bar of 0.40 and 0.38 for predicting no change", "work of separation": "an error in a change of 1.04 J/m², against a bar of 0.45 and 0.54 for predicting no change"}}, "known_limit": "Against measurements of liquid metals on crystals with a gap, this method's works of separation did worse than predicting no change. They are those of ideal, clean faces, and can be many times the measured ones, above all on diamond, SiC and nitrides.", "warnings": ["Nothing tests how far the two crystals would react in time, or whether this interface could be grown. Other faces, endings or oxygen contents can give very different values."], "substrate": {"formula": "Si3N4", "space_group": "P6_3/m", "lattice_lengths_A": [7.597, 7.597, 2.903], "face": "(0001)", "cells_in_the_ending": 1, "outer_planes_before_relaxing": "Si₃N₄, Si₃N₄ at 1.5 Å, Si₃N₄ at 2.9 Å", "on_the_relaxed_bare_face": "each element's outermost atom lies at a depth of 0.0 Å for N and 0.5 Å for Si", "hse06_gap_eV": 5.79, "r2scan_rvv10_gap_without_spin_orbit_coupling_eV": 4.97, "spin_orbit_coupling_included": false, "bare_ionisation_energy_eV": 6.82, "bare_electron_affinity_eV": 1.03}, "film": {"formula": "Co", "space_group": "Fm-3m", "lattice_lengths_A": [3.502, 3.502, 3.502], "face": "(111)", "cells_in_the_ending": 1, "outer_planes_before_relaxing": "Co, Co at 2.0 Å", "note": "The lattice lengths are the unstrained crystal's, and the bare levels the strained film's.", "bare_work_function_eV": 5.07}, "fit": "9 cells of Co(111) on 1 of Si₃N₄(0001), with [01-1] along [11-20], in 50.0 Å² and 145 atoms; the film is strained by +2.3% and +2.3% in the plane and −2.5% along its normal", "values": {"electron_barrier_eV": 4.27, "hole_barrier_eV": 1.52, "work_of_separation_J_per_m2": 2.95, "shortest_distance_across_A": 1.93, "interface_dipole_eV": -0.22}, "standard_errors": {}, "definitions": {"electron_barrier_eV": "The substrate's conduction edge less the Fermi level.", "hole_barrier_eV": "The Fermi level less the substrate's valence edge.", "work_of_separation_J_per_m2": "The energy to part the interface into two relaxed slabs, with the film still strained.", "shortest_distance_across_A": "The shortest distance between an atom of the substrate and one of the film.", "interface_dipole_eV": "How far joining raises the film's levels against the substrate's, from where a common vacuum level puts them."}, "search": ["the learned potential PET-MAD, with D3's dispersion, relaxed 32 placings, and has a work of separation of 3.39 J/m² for this one", "Si₃N₄ ends, before relaxing and in one cell of its face, in Si₃N₄, Si₃N₄ at 1.5 Å, Si₃N₄ at 2.9 Å", "the potential has no spin, and was given Ni in place of Co", "in the search, ferromagnetic Co kept its bulk's structure throughout"], "other_endings": [], "bonding": "shortest distance across 1.93 Å (Co–N, the film's atom first); contacts within 1.17 times their covalent radii and 0.7 Å of both atoms' shortest: Co–N 8.0 per nm² at 1.93–2.05 Å, Co–Si 18.0 per nm² at 2.28–2.64 Å", "structure": {"cell_A": [[7.597, 0.0, 0.0], [-3.799, 6.579, 0.0], [0.0, 0.0, 43.2]], "symbols": "Si Si Si N N N N Si Si Si N N N N Si Si Si N N N N Si Si Si N N N N Si Si Si N N N N Si Si Si N N N N Si Si Si N N N N Si Si Si N N N N Si Si Si N N N N Si Si Si N N N N Si Si Si N N N N Si Si Si N N N N Si Si Si N N N N Co Co Co Co Co Co Co Co Co Co Co Co Co Co Co Co Co Co Co Co Co Co Co Co Co Co Co Co Co Co Co Co Co Co Co Co Co Co Co Co Co Co Co Co Co Co Co Co Co Co Co Co Co Co", "substrate_atoms": 91, "positions_from_the_learned_potential_A": [[0.04, 2.71, 7.4], [-1.48, 5.19, 7.4], [1.43, 5.27, 7.39], [-0.0, 4.39, 6.93], [1.41, 1.93, 7.13], [4.76, 4.4, 7.13], [5.22, 0.26, 7.12], [3.98, 3.91, 8.53], [5.19, 1.18, 8.53], [2.23, 1.5, 8.53], [3.8, 2.19, 8.58], [2.34, 4.55, 8.63], [-1.04, 2.27, 8.62], [-1.32, 6.34, 8.63], [-0.19, 2.65, 10.1], [-1.41, 5.41, 10.1], [1.59, 5.1, 10.1], [-0.0, 4.39, 10.05], [1.38, 1.91, 10.05], [4.76, 4.43, 10.05], [5.25, 0.24, 10.05], [4.01, 3.91, 11.51], [5.18, 1.16, 11.51], [2.21, 1.52, 11.51], [3.8, 2.19, 11.51], [2.42, 4.6, 11.52], [-1.02, 2.19, 11.52], [-1.39, 6.37, 11.53], [-0.22, 2.67, 12.97], [-1.38, 5.43, 12.97], [1.59, 5.06, 12.97], [-0.0, 4.39, 12.97], [1.37, 1.97, 12.97], [4.82, 4.41, 12.97], [5.2, 0.2, 12.97], [4.01, 3.91, 14.42], [5.18, 1.15, 14.42], [2.21, 1.52, 14.42], [3.8, 2.19, 14.42], [2.43, 4.61, 14.42], [-1.02, 2.17, 14.42], [-1.41, 6.38, 14.42], [-0.22, 2.67, 15.87], [-1.38, 5.43, 15.87], [1.59, 5.06, 15.87], [-0.0, 4.39, 15.87], [1.37, 1.97, 15.87], [4.82, 4.41, 15.87], [5.2, 0.2, 15.87], [4.01, 3.91, 17.32], [5.18, 1.15, 17.32], [2.21, 1.52, 17.32], [3.8, 2.19, 17.32], [2.43, 4.61, 17.32], [-1.02, 2.17, 17.32], [-1.41, 6.38, 17.32], [-0.22, 2.67, 18.77], [-1.38, 5.43, 18.77], [1.59, 5.06, 18.77], [-0.0, 4.39, 18.77], [1.37, 1.97, 18.77], [4.82, 4.41, 18.77], [5.2, 0.2, 18.77], [4.01, 3.91, 20.23], [5.18, 1.15, 20.23], [2.21, 1.52, 20.23], [3.8, 2.19, 20.24], [2.43, 4.61, 20.21], [-1.02, 2.17, 20.21], [-1.41, 6.38, 20.21], [-0.2, 2.67, 21.65], [-1.38, 5.42, 21.65], [1.59, 5.07, 21.65], [0.0, 4.39, 21.67], [1.38, 1.98, 21.68], [4.82, 4.4, 21.68], [5.2, 0.21, 21.68], [4.03, 3.9, 23.17], [5.17, 1.14, 23.17], [2.21, 1.54, 23.17], [3.8, 2.19, 23.26], [2.43, 4.55, 23.06], [-1.07, 2.19, 23.06], [-1.36, 6.41, 23.06], [-0.26, 2.64, 24.51], [-1.38, 5.49, 24.51], [1.65, 5.03, 24.51], [-0.0, 4.39, 24.46], [1.28, 1.94, 24.53], [4.83, 4.51, 24.53], [5.28, 0.14, 24.53], [-0.0, 1.46, 36.27], [-0.0, 2.92, 34.3], [6.33, 2.19, 32.33], [-0.0, 1.46, 30.36], [-0.0, 2.92, 28.38], [6.33, 2.19, 26.41], [1.27, 3.65, 36.27], [1.27, 5.11, 34.3], [-0.0, 4.38, 32.33], [1.27, 3.65, 30.36], [1.27, 5.11, 28.38], [-0.0, 4.38, 26.41], [2.53, 5.85, 36.27], [6.33, 0.73, 34.3], [1.27, 6.58, 32.33], [2.53, 5.85, 30.36], [6.33, 0.73, 28.38], [1.27, 6.58, 26.41], [2.53, 1.46, 36.27], [2.53, 2.92, 34.3], [1.27, 2.19, 32.33], [2.53, 1.46, 30.36], [2.53, 2.92, 28.38], [1.27, 2.19, 26.41], [3.8, 3.65, 36.27], [3.8, 5.11, 34.3], [2.53, 4.38, 32.33], [3.8, 3.65, 30.36], [3.8, 5.11, 28.38], [2.53, 4.38, 26.41], [-2.53, 5.85, 36.27], [1.27, 0.73, 34.3], [3.8, 6.58, 32.33], [-2.53, 5.85, 30.36], [1.27, 0.73, 28.38], [3.8, 6.58, 26.41], [5.06, 1.46, 36.27], [5.06, 2.92, 34.3], [3.8, 2.19, 32.33], [5.06, 1.46, 30.36], [5.06, 2.92, 28.38], [3.8, 2.19, 26.41], [-1.27, 3.65, 36.27], [-1.27, 5.11, 34.3], [5.06, 4.38, 32.33], [-1.27, 3.65, 30.36], [-1.27, 5.11, 28.38], [5.06, 4.38, 26.41], [-0.0, 5.85, 36.27], [3.8, 0.73, 34.3], [-1.27, 6.58, 32.33], [-0.0, 5.85, 30.36], [3.8, 0.73, 28.38], [-1.27, 6.58, 26.41]], "relaxed_positions_A": [[0.04, 2.71, 7.4], [-1.48, 5.19, 7.4], [1.43, 5.27, 7.39], [-0.0, 4.39, 6.93], [1.41, 1.93, 7.13], [4.76, 4.4, 7.13], [5.22, 0.26, 7.12], [3.98, 3.91, 8.53], [5.19, 1.18, 8.53], [2.23, 1.5, 8.53], [3.8, 2.19, 8.58], [2.34, 4.55, 8.63], [-1.04, 2.27, 8.62], [-1.32, 6.34, 8.63], [-0.19, 2.65, 10.1], [-1.41, 5.41, 10.1], [1.59, 5.1, 10.1], [-0.0, 4.39, 10.05], [1.38, 1.91, 10.05], [4.76, 4.43, 10.05], [5.25, 0.24, 10.05], [4.01, 3.91, 11.51], [5.18, 1.16, 11.51], [2.21, 1.52, 11.51], [3.8, 2.19, 11.51], [2.42, 4.6, 11.52], [-1.02, 2.19, 11.52], [-1.39, 6.37, 11.53], [-0.22, 2.67, 12.97], [-1.38, 5.43, 12.97], [1.59, 5.06, 12.97], [0.0, 4.39, 12.97], [1.37, 1.97, 12.97], [4.82, 4.41, 12.97], [5.2, 0.2, 12.97], [4.01, 3.91, 14.42], [5.18, 1.15, 14.42], [2.21, 1.52, 14.42], [3.8, 2.19, 14.42], [2.43, 4.61, 14.42], [-1.02, 2.17, 14.42], [-1.41, 6.38, 14.42], [-0.22, 2.67, 15.87], [-1.38, 5.43, 15.87], [1.59, 5.06, 15.87], [0.0, 4.39, 15.87], [1.37, 1.97, 15.87], [4.82, 4.41, 15.87], [5.2, 0.2, 15.87], [4.01, 3.91, 17.32], [5.18, 1.15, 17.32], [2.21, 1.52, 17.32], [3.8, 2.19, 17.32], [2.43, 4.61, 17.32], [-1.02, 2.17, 17.32], [-1.41, 6.38, 17.32], [-0.22, 2.67, 18.77], [-1.38, 5.43, 18.77], [1.59, 5.06, 18.77], [0.0, 4.39, 18.77], [1.37, 1.97, 18.77], [4.82, 4.41, 18.77], [5.2, 0.2, 18.77], [4.01, 3.91, 20.24], [5.18, 1.15, 20.24], [2.2, 1.52, 20.24], [3.8, 2.19, 20.27], [2.43, 4.61, 20.21], [-1.02, 2.17, 20.21], [-1.41, 6.38, 20.22], [-0.21, 2.68, 21.66], [-1.38, 5.43, 21.66], [1.59, 5.06, 21.66], [-0.0, 4.39, 21.66], [1.37, 1.96, 21.69], [4.81, 4.41, 21.69], [5.21, 0.21, 21.7], [4.02, 3.92, 23.18], [5.18, 1.14, 23.18], [2.19, 1.53, 23.18], [3.8, 2.19, 23.35], [2.41, 4.5, 23.07], [-1.11, 2.24, 23.07], [-1.3, 6.42, 23.07], [-0.3, 2.65, 24.53], [-1.35, 5.52, 24.53], [1.65, 4.99, 24.53], [-0.0, 4.39, 24.45], [1.19, 1.82, 24.55], [4.77, 4.64, 24.55], [5.43, 0.13, 24.55], [0.0, 1.46, 36.37], [0.0, 2.92, 34.4], [6.33, 2.19, 32.43], [-0.0, 1.46, 30.43], [0.02, 2.92, 28.43], [6.32, 2.22, 26.55], [1.27, 3.65, 36.37], [1.27, 5.11, 34.4], [0.0, 4.38, 32.43], [1.27, 3.66, 30.44], [1.26, 5.13, 28.43], [0.0, 4.38, 26.5], [2.54, 5.84, 36.37], [6.33, 0.73, 34.4], [1.27, 6.57, 32.43], [2.54, 5.84, 30.43], [6.35, 0.7, 28.38], [1.23, 6.65, 26.44], [2.54, 1.46, 36.37], [2.54, 2.92, 34.4], [1.27, 2.19, 32.43], [2.52, 1.45, 30.43], [2.54, 2.89, 28.45], [1.34, 2.19, 26.44], [3.8, 3.65, 36.37], [3.8, 5.11, 34.4], [2.54, 4.38, 32.43], [3.8, 3.66, 30.43], [3.82, 5.14, 28.38], [2.51, 4.36, 26.55], [-2.53, 5.84, 36.37], [1.27, 0.73, 34.4], [3.8, 6.57, 32.43], [-2.53, 5.85, 30.43], [1.23, 0.73, 28.38], [3.8, 6.57, 26.03], [5.07, 1.46, 36.37], [5.07, 2.92, 34.4], [3.8, 2.19, 32.43], [5.08, 1.45, 30.43], [5.04, 2.93, 28.45], [3.8, 2.19, 26.49], [-1.26, 3.65, 36.37], [-1.26, 5.11, 34.4], [5.07, 4.38, 32.43], [-1.26, 3.65, 30.44], [-1.27, 5.1, 28.43], [5.03, 4.31, 26.44], [0.0, 5.84, 36.37], [3.8, 0.73, 34.4], [-1.26, 6.57, 32.43], [-0.0, 5.84, 30.44], [3.82, 0.74, 28.45], [-1.23, 6.57, 26.55]], "largest_force_eV_per_A": 0.035}, "run_times": ["structure search with the learned potential PET-MAD and D3 (145 atoms): 518 s on 16 vCPUs (AMD EPYC).", "r²SCAN+rVV10 potentials and edges of a bulk crystal in our DFT code (14 atoms): 7 s on 16 vCPUs (AMD EPYC).", "HSE06 band edges of a bulk crystal in our DFT code (14 atoms): 12 s on 16 vCPUs (AMD EPYC).", "r²SCAN+rVV10 relaxation of a slab in our DFT code, 3 runs (54 to 145 atoms): 87 to 3,433 s each on 16 vCPUs (AMD EPYC).", "r²SCAN+rVV10 single point of a slab in our DFT code (145 atoms): 652 s on 60 vCPUs (Intel Xeon).", "r²SCAN+rVV10 single point of a slab in our DFT code, 2 runs (54 to 91 atoms): 86 to 228 s each on 16 vCPUs (AMD EPYC)."]}